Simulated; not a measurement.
{"formula": "CaNb3Se6", "space_group": "P6_3/mcm", "property": "orbital make-up of the electronic states", "method": {"name": "r²SCAN, with Löwdin's projections of the states", "program": "our DFT code", "known_error": "In our tests on 61 crystals, our DFT code and VASP agreed within 0.05 eV on a centre and 1 point on a share nine times in ten, but another choice of orbitals often changes a share by 10 to 60% of itself, and typically moves a centre by 0.1 eV, or by 0.3 for an early metal's d and 0.7 for a metal's p."}, "notes": ["Our DFT code projects the states on free atoms' orbitals, made orthogonal by Löwdin's method, and our own script averages over energy, so counts and shares are approximate.", "A shell's centre is the mean energy of the middle 80% of its filled states, over all its element's atoms, and its marks are the means around their 10% and 90% points. Its count includes its share of the bonds, so a formally empty shell has one too.", "Energies are from the Fermi level, and states are counted down to −17 eV. A shell may have gaps between its marks, so its centre is a mean and needn't be a level. Weight in a distant band can pull a mark far out, and the centre too.", "Densities of states are of both spins, and are converged to about 5%, except beside narrow peaks and in dips. Those at the Fermi level are averaged over about 0.1 eV, so beside a steep edge they take in its tail.", "The rest of the states lies in shells that aren't named, such as most elements' outer s, or in no orbital, as between the atoms. Most metals' empty p shells aren't projected on, so their neighbours' counts and shares take in part of that weight.", "The empty d shell of Ca is projected on for the shares, and not for the counts.", "The d shell of Ca is wide enough to take in part of the neighbours' states, so its weight at the Fermi level can be too high.", "These states are calculated without spin–orbit coupling, which would split Se 4p."], "values": {"filled_shells": {"Nb 4d": {"electrons_per_atom": 4.2, "centre_eV": -2.56, "lower_mark_eV": null, "upper_mark_eV": -0.3}, "Se 4p": {"electrons_per_atom": 4.5, "centre_eV": -3.3, "lower_mark_eV": -5.1, "upper_mark_eV": -1.7}}, "states_at_the_fermi_level_per_eV_per_atom": 0.41, "mean_states_per_eV_per_atom_in_ranges_from_the_fermi_level": {"−1.5 to 0 eV": 0.38, "−0.3 to 0 eV": 0.61, "0 to 0.3 eV": 0.28, "0 to 1.5 eV": 0.068}, "shares_at_the_fermi_level_percent": {"Nb 4d": 79, "Se 4p": 15, "Ca 3d": 2, "the rest": 4}, "states_at_the_fermi_level_per_eV_per_atom_of_its_element": {"Ca 3d": 0.094, "Nb 4d": 1.08, "Se 4p": 0.1}}, "structure": {"cell": {"a": 6.074, "c": 14.845}, "sites": [["Ca", "2b", 0, 0, 0], ["Nb", "2a", 0, 0, 0.25], ["Nb", "4c", "1/3", "2/3", 0.25], ["Se", "12k", 0.3373, 0, 0.1388]], "relaxed_in": "r²SCAN", "starting_structure": "a guess, made by putting other elements into another crystal's structure, and relaxing or resizing it with learned potentials"}, "ground_state": {"method": "r²SCAN", "program": "our DFT code", "energy_above_hull_meV_per_atom": 0, "magnetic_order": "none"}, "notes_on_the_results": {"notes": ["Part of Nb 4d lies far down, among the s bands, which pull its lower mark down to −7.8 eV, so that isn't given as a value.", "Within 1.5 eV of the Fermi level the density of states, per eV and atom and averaged over about 0.1 eV, is highest (1.07) at −0.40 eV. It stays above half of that from −0.58 to −0.08 eV. Unaveraged, it is under 0.002, as in a gap or a very light band, from about +0.63 to +1.43 eV."]}, "run_times": {"this_property": ["Our DFT code, r²SCAN single point with density of states, 2 runs (20 atoms, 147 k-points, 845-point k-mesh for the density of states): 46 to 62 s each on 16 vCPUs (Intel Xeon).", "Of these, the runs added for the analysis of the shells (methods run: r²SCAN) used 17 vCPU-minutes.", "Of these, the runs added for the analysis of the Fermi level (methods run: r²SCAN) used 12 vCPU-minutes.", "A calculation may also rest on runs that weren't added for it."]}}